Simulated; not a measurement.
{"series": "The (110) films of Au (fcc)", "what_changes": "the thickness", "about": "These values are gathered from the members' own records, and the series may have further members that aren't given here. A pair of members is compared in the methods that have both. The methods disagree on it if two put it in opposite orders, each by more than any stated margin, and it's otherwise too close to tell if one is within that margin. Signs are counted likewise. A percentage is null where the mean size is within the margin. Agreement between methods doesn't show that they're right.", "quantities": [{"quantity": "the ballistic conductance per area along [1-10], in 1/(fΩ m²)", "methods_and_checks": ["Plane-wave DFT in VASP, for perfect, free-standing cuts through the crystal, relaxed in r²SCAN in their shortest repeat, and scaled to each other method's lattice. PBEsol+SOC has spin–orbit coupling. Sizes are nominal. The ballistic conductance counts the open channels at 300 K, and isn't a resistivity. It hasn't been checked against measurements."], "members": [{"member": "0.44 nm, of Au3", "r²SCAN": 1.0, "PBEsol": 1.03, "RPBE": 0.968, "PBEsol+SOC": 1.03}, {"member": "0.73 nm, of Au5", "r²SCAN": 0.949, "PBEsol": 0.99, "RPBE": 0.913, "PBEsol+SOC": 0.997}, {"member": "1.17 nm, of Au8", "r²SCAN": 0.952, "PBEsol": 0.971, "RPBE": 0.918, "PBEsol+SOC": 0.971}, {"member": "1.75 nm, of Au12", "r²SCAN": 0.915, "PBEsol": 0.928, "RPBE": 0.883, "PBEsol+SOC": 0.916}, {"member": "3.06 nm, of Au21", "r²SCAN": 0.915, "PBEsol": 0.921, "RPBE": 0.872, "PBEsol+SOC": 0.912}], "agreement": {"margin": 0.03, "all methods": {"on_each_member's_sign": {"agree": 5, "disagree": 0}, "on_each_pair's_order": {"agree": 7, "disagree": 0, "too_close_to_tell": 3}}, "PBEsol against r²SCAN": {"on_each_member's_sign": {"agree": 5, "disagree": 0}, "on_each_pair's_order": {"agree": 8, "disagree": 0, "too_close_to_tell": 2}, "mean_difference": 0.0218, "mean_absolute_difference_as_percent_of_the_mean_size": 2.3, "mean_absolute_difference_in_changes_between_members_as_percent_of_their_mean_size": 42.0}, "RPBE against r²SCAN": {"on_each_member's_sign": {"agree": 5, "disagree": 0}, "on_each_pair's_order": {"agree": 7, "disagree": 0, "too_close_to_tell": 3}, "mean_difference": -0.0354, "mean_absolute_difference_as_percent_of_the_mean_size": 3.7, "mean_absolute_difference_in_changes_between_members_as_percent_of_their_mean_size": 12.6}, "PBEsol+SOC against r²SCAN": {"on_each_member's_sign": {"agree": 5, "disagree": 0}, "on_each_pair's_order": {"agree": 8, "disagree": 0, "too_close_to_tell": 2}, "mean_difference": 0.019, "mean_absolute_difference_as_percent_of_the_mean_size": 2.1, "mean_absolute_difference_in_changes_between_members_as_percent_of_their_mean_size": 63.3}}}, {"quantity": "the ballistic conductance per area along [001], in 1/(fΩ m²)", "methods_and_checks": ["Plane-wave DFT in VASP, for perfect, free-standing cuts through the crystal, relaxed in r²SCAN in their shortest repeat, and scaled to each other method's lattice. PBEsol+SOC has spin–orbit coupling. Sizes are nominal. The ballistic conductance counts the open channels at 300 K, and isn't a resistivity. It hasn't been checked against measurements."], "members": [{"member": "0.44 nm, of Au3", "r²SCAN": 0.89, "PBEsol": 0.907, "RPBE": 0.86, "PBEsol+SOC": 0.829}, {"member": "0.73 nm, of Au5", "r²SCAN": 0.756, "PBEsol": 0.771, "RPBE": 0.727, "PBEsol+SOC": 0.696}, {"member": "1.17 nm, of Au8", "r²SCAN": 0.73, "PBEsol": 0.736, "RPBE": 0.704, "PBEsol+SOC": 0.692}, {"member": "1.75 nm, of Au12", "r²SCAN": 0.722, "PBEsol": 0.727, "RPBE": 0.695, "PBEsol+SOC": 0.69}, {"member": "3.06 nm, of Au21", "r²SCAN": 0.747, "PBEsol": 0.784, "RPBE": 0.714, "PBEsol+SOC": 0.704}], "agreement": {"margin": 0.03, "all methods": {"on_each_member's_sign": {"agree": 5, "disagree": 0}, "on_each_pair's_order": {"agree": 4, "disagree": 0, "too_close_to_tell": 6}}, "PBEsol against r²SCAN": {"on_each_member's_sign": {"agree": 5, "disagree": 0}, "on_each_pair's_order": {"agree": 5, "disagree": 0, "too_close_to_tell": 5}, "mean_difference": 0.016, "mean_absolute_difference_as_percent_of_the_mean_size": 2.1, "mean_absolute_difference_in_changes_between_members_as_percent_of_their_mean_size": 20.7}, "RPBE against r²SCAN": {"on_each_member's_sign": {"agree": 5, "disagree": 0}, "on_each_pair's_order": {"agree": 5, "disagree": 0, "too_close_to_tell": 5}, "mean_difference": -0.029, "mean_absolute_difference_as_percent_of_the_mean_size": 3.8, "mean_absolute_difference_in_changes_between_members_as_percent_of_their_mean_size": 4.7}, "PBEsol+SOC against r²SCAN": {"on_each_member's_sign": {"agree": 5, "disagree": 0}, "on_each_pair's_order": {"agree": 4, "disagree": 0, "too_close_to_tell": 6}, "mean_difference": -0.0468, "mean_absolute_difference_as_percent_of_the_mean_size": 6.1, "mean_absolute_difference_in_changes_between_members_as_percent_of_their_mean_size": 22.1}}}, {"quantity": "the excess energy over the bulk and any surplus element, for the nominal surface, as a mean of both faces, in J/m²", "methods_and_checks": ["Plane-wave DFT in VASP, for perfect, free-standing cuts through the crystal, relaxed in r²SCAN in their shortest repeat, and scaled to each other method's lattice. PBEsol+SOC has spin–orbit coupling. Sizes are nominal. The ballistic conductance counts the open channels at 300 K, and isn't a resistivity. It hasn't been checked against measurements."], "members": [{"member": "0.44 nm, of Au3", "r²SCAN": 1.14, "PBEsol": 1.28, "RPBE": 0.72}, {"member": "0.73 nm, of Au5", "r²SCAN": 1.09, "PBEsol": 1.24, "RPBE": 0.68}, {"member": "1.17 nm, of Au8", "r²SCAN": 1.08, "PBEsol": 1.23, "RPBE": 0.68}, {"member": "1.75 nm, of Au12", "r²SCAN": 1.08, "PBEsol": 1.23, "RPBE": 0.67}, {"member": "3.06 nm, of Au21", "r²SCAN": 1.08, "PBEsol": 1.23, "RPBE": 0.67}], "agreement": {"margin": 0.03, "all methods": {"on_each_member's_sign": {"agree": 5, "disagree": 0}, "on_each_pair's_order": {"agree": 4, "disagree": 0, "too_close_to_tell": 6}}, "PBEsol against r²SCAN": {"on_each_member's_sign": {"agree": 5, "disagree": 0}, "on_each_pair's_order": {"agree": 4, "disagree": 0, "too_close_to_tell": 6}, "mean_difference": 0.148, "mean_absolute_difference_as_percent_of_the_mean_size": 13.5, "mean_absolute_difference_in_changes_between_members_as_percent_of_their_mean_size": null}, "RPBE against r²SCAN": {"on_each_member's_sign": {"agree": 5, "disagree": 0}, "on_each_pair's_order": {"agree": 4, "disagree": 0, "too_close_to_tell": 6}, "mean_difference": -0.41, "mean_absolute_difference_as_percent_of_the_mean_size": 37.5, "mean_absolute_difference_in_changes_between_members_as_percent_of_their_mean_size": null}}}]}